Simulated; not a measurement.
{"material": "P4₂/mmc PtS(112) on I4₁22 CdAs₂(100)", "family": "junctions of semiconductors and insulators", "design": {"substrate": "CdAs2", "film": "PtS", "fit": 1}, "method": "One abrupt interface between two stoichiometric slabs in vacuum, at 0 K, with the film strained to the substrate. Indices are on the axes of each space group's standard setting. Each crystal was relaxed beforehand in r²SCAN+rVV10 in VASP. The learned potential PET-MAD ranked its faces and endings, and with D3 chose the arrangement, and but for magnetic metals and some other magnets set the film's thinning and inner displacements and each slab's far face, which DFT holds as they are. r²SCAN+rVV10 in our DFT code (PAW, 480 eV, dipole correction) relaxed up to 6 Å on each side of the interface, and the same atoms of each slab alone, for up to three pairs of endings. The values are those of the pair with the highest work of separation less the cost of its two cuts, which is the potential's less what the bare slabs gain in DFT. Band edges are those of the unstrained bulk crystals in HSE06, plus any spin–orbit shift from r²SCAN in VASP, lined up by the atoms' potentials in each slab's middle, and followed to the interface along any field there.", "check_against_measurements": {"summary": "The valence offsets were compared with published measurements on 103 pairs, whatever face was measured, and the conduction offsets on 40, many of them derived from measured gaps. They were 0.91 and 0.93 eV off (root mean square). Half of the valence offsets were within 0.38 eV, but 19 missed by over 1 eV, and the worst by 3.9 eV. Sorted afterwards, those with a face that is said to be made neutral by a partly filled plane, or with a warning of a field, did no better than predicting no change, and those with a gap of over 6 eV were about 1.2 eV off. The work and the dipole are unchecked. About a fifth of the library was added after this comparison: most of its magnets, ordered alloys and semimetals, every crystal of over 24 atoms, and those with Pr, Nd or a noble gas.", "properties": {"valence offset": {"bar": "missed, with a mean error in a change of 0.92 eV, against a bar of 0.35 and 1.76 for predicting no change", "least_change_taken_as_resolved": "0.95 eV"}, "conduction offset": {"bar": "missed, with a mean error in a change of 0.70 eV, against a bar of 0.35 and 1.42 for predicting no change", "least_change_taken_as_resolved": "0.95 eV"}}}, "known_limit": "Our DFT code often warns that a k-mesh, which is shifted off Γ, lacks the crystal's symmetry. For 107 bulk crystals with that warning, the HSE06 gaps were within 0.1 eV of VASP's. Its effect on the slabs is untested.", "warnings": ["Nothing tests how far the two crystals would react in time, or whether this interface could be grown. Other faces, endings or oxygen contents can give very different values."], "caution": "Some of these results are doubtful; see the notes after them.", "substrate": {"formula": "CdAs2", "space_group": "I4_122", "lattice_lengths_A": [7.997, 7.997, 4.701], "face": "(100)", "cells_in_the_ending": 1, "outer_planes_before_relaxing": "Cd, As at 0.5 Å, As₂ at 2.0 Å (the cut goes through a plane of Cd₂, and leaves it partly filled, with Cd)", "on_the_relaxed_bare_face": "each element's outermost atom lies at a depth of 0.0 Å for Cd and 0.1 Å for As", "hse06_gap_eV": 0.91, "r2scan_rvv10_gap_without_spin_orbit_coupling_eV": 0.6, "spin_orbit_coupling_included": true, "bare_ionisation_energy_eV": 4.5, "bare_electron_affinity_eV": 3.59}, "film": {"formula": "PtS", "space_group": "P4_2/mmc", "lattice_lengths_A": [3.476, 3.476, 6.121], "face": "(112)", "cells_in_the_ending": 1, "outer_planes_before_relaxing": "Pt₂S₂, Pt₂S₂ at 1.9 Å", "on_the_relaxed_bare_face": "each element's outermost atom lies at a depth of 0.0 Å for S and 0.3 Å for Pt", "note": "The lattice lengths are the unstrained crystal's, and the bare levels the strained film's.", "hse06_gap_eV": 1.57, "r2scan_rvv10_gap_without_spin_orbit_coupling_eV": 0.8, "spin_orbit_coupling_included": true, "bare_ionisation_energy_eV": 5.98, "bare_electron_affinity_eV": 4.42}, "fit": "1 cell of PtS(112) on 1 of CdAs₂(100), with [1-10] along [001], in 37.6 Å² and 84 atoms; the film is strained by +1.8% and −4.4% in the plane and +1.3% along its normal", "values": {"valence_offset_eV": -0.04, "conduction_offset_eV": 0.62, "work_of_separation_J_per_m2": 1.51, "shortest_distance_across_A": 2.41, "interface_dipole_eV": 1.44, "alignment": "between types I and II, as the two valence edges are nearly level"}, "standard_errors": {}, "definitions": {"valence_offset_eV": "The film's valence edge less the substrate's.", "conduction_offset_eV": "The film's conduction edge less the substrate's.", "work_of_separation_J_per_m2": "The energy to part the interface into two relaxed slabs, with the film still strained.", "shortest_distance_across_A": "The shortest distance between an atom of the substrate and one of the film.", "interface_dipole_eV": "How far joining raises the film's levels against the substrate's, from where a common vacuum level puts them."}, "search": ["the learned potential PET-MAD, with D3's dispersion, relaxed 32 placings, and has a work of separation of 1.81 J/m² for this one", "CdAs₂ ends, before relaxing and in one cell of its face, in Cd, As at 0.5 Å, As₂ at 2.0 Å (the cut goes through a plane of Cd₂, and leaves it partly filled, with Cd)", "PtS ends, before relaxing and in one cell of its face, in Pt₂S₂, Pt₂S₂ at 1.9 Å"], "other_endings": [], "bonding": "shortest distance across 2.41 Å (Pt–As, the film's atom first); contacts within 1.17 times their covalent radii and 0.7 Å of both atoms' shortest: Pt–As 5.3 per nm² at 2.41–2.66 Å, S–As 2.7 per nm² at 2.44 Å, S–Cd 2.7 per nm² at 2.62 Å, Pt–Cd 5.3 per nm² at 2.63–3.10 Å", "structure": {"cell_A": [[4.701, 0.0, 0.0], [0.0, 7.997, 0.0], [0.0, 0.0, 60.48]], "symbols": "Cd As As As As Cd Cd As As As As Cd Cd As As As As Cd Cd As As As As Cd Cd As As As As Cd Cd As As As As Cd Pt Pt S S Pt Pt S S Pt Pt S S Pt Pt S S Pt Pt S S Pt Pt S S Pt Pt S S Pt Pt S S Pt Pt S S Pt Pt S S Pt Pt S S Pt Pt S S", "substrate_atoms": 36, "positions_from_the_learned_potential_A": [[0.08, 0.51, 7.36], [1.99, 2.21, 7.45], [0.59, 3.61, 8.89], [2.85, 0.55, 9.06], [4.16, 2.1, 10.46], [2.3, 4.06, 10.88], [1.09, 0.09, 11.14], [4.11, 5.99, 11.5], [2.94, 7.51, 13.0], [0.59, 4.48, 13.0], [1.76, 6.0, 14.51], [4.7, 0.0, 15.0], [3.53, 4.0, 15.0], [1.76, 2.0, 15.48], [0.59, 3.51, 17.0], [2.94, 0.48, 17.0], [4.11, 2.0, 18.51], [2.35, 4.0, 19.0], [1.18, 0.0, 19.0], [4.11, 6.0, 19.48], [2.94, 7.51, 21.0], [0.59, 4.48, 21.0], [1.76, 6.0, 22.51], [4.7, 0.0, 22.99], [3.53, 4.0, 22.99], [1.76, 2.0, 23.48], [0.59, 3.51, 24.99], [2.94, 0.48, 24.99], [4.11, 2.01, 26.51], [2.47, 4.15, 26.78], [1.2, 0.05, 27.04], [4.07, 6.15, 27.66], [2.82, 7.61, 29.26], [0.66, 4.36, 28.71], [1.82, 5.65, 30.37], [0.07, 2.32, 30.28], [0.98, 1.59, 52.81], [1.4, 5.59, 52.82], [0.11, 3.67, 53.12], [2.28, 7.67, 53.12], [3.58, 0.21, 51.26], [3.51, 4.21, 51.27], [2.4, 2.19, 51.18], [4.69, 6.18, 51.18], [1.18, 6.6, 49.25], [1.22, 2.6, 49.25], [0.03, 0.61, 49.26], [2.36, 4.61, 49.27], [3.55, 5.01, 47.33], [3.55, 1.02, 47.33], [2.38, 7.01, 47.33], [0.01, 3.01, 47.33], [1.19, 3.45, 45.38], [1.2, 7.44, 45.38], [0.03, 5.45, 45.39], [2.36, 1.45, 45.39], [3.55, 1.88, 43.44], [3.55, 5.88, 43.44], [2.38, 3.88, 43.44], [0.01, 7.88, 43.44], [1.19, 0.31, 41.5], [1.2, 4.31, 41.5], [0.03, 2.31, 41.5], [2.36, 6.31, 41.5], [3.55, 6.74, 39.56], [3.55, 2.74, 39.56], [2.38, 0.74, 39.56], [0.01, 4.74, 39.56], [1.19, 5.17, 37.62], [1.2, 1.17, 37.62], [0.03, 7.17, 37.62], [2.36, 3.17, 37.62], [3.52, 3.56, 35.66], [3.56, 7.56, 35.67], [2.38, 5.57, 35.68], [0.01, 1.57, 35.68], [1.2, 1.96, 33.74], [1.15, 5.99, 33.78], [4.69, 3.96, 33.71], [2.38, 7.97, 33.72], [3.47, 0.36, 31.57], [3.35, 4.48, 31.82], [2.26, 2.4, 31.72], [4.7, 6.39, 31.82]], "relaxed_positions_A": [[0.08, 0.51, 7.36], [1.99, 2.21, 7.45], [0.59, 3.61, 8.89], [2.85, 0.55, 9.06], [4.16, 2.1, 10.46], [2.3, 4.06, 10.88], [1.09, 0.09, 11.14], [4.11, 5.99, 11.5], [2.94, 7.51, 13.0], [0.59, 4.48, 13.0], [1.76, 6.0, 14.51], [4.7, 0.0, 15.0], [3.53, 4.0, 15.0], [1.76, 2.0, 15.48], [0.59, 3.51, 17.0], [2.94, 0.48, 17.0], [4.11, 2.0, 18.51], [2.35, 4.0, 19.0], [1.18, 0.0, 19.0], [4.11, 6.0, 19.48], [2.94, 7.51, 21.0], [0.59, 4.48, 21.0], [1.76, 6.0, 22.51], [4.7, 0.0, 22.99], [3.53, 4.0, 22.99], [1.76, 2.0, 23.48], [0.59, 3.51, 24.99], [2.94, 0.48, 24.99], [4.12, 1.99, 26.5], [2.45, 4.1, 26.83], [1.23, 0.08, 27.16], [4.04, 6.13, 27.59], [2.89, 7.62, 29.28], [0.62, 4.39, 28.72], [1.83, 5.69, 30.35], [0.14, 2.38, 30.31], [0.99, 1.65, 52.85], [1.41, 5.65, 52.85], [0.12, 3.73, 53.16], [2.28, 7.73, 53.15], [3.59, 0.27, 51.3], [3.51, 4.27, 51.3], [2.41, 2.24, 51.21], [4.69, 6.24, 51.21], [1.18, 6.66, 49.28], [1.22, 2.66, 49.28], [0.04, 0.67, 49.3], [2.36, 4.67, 49.3], [3.55, 5.07, 47.36], [3.55, 1.07, 47.36], [2.38, 7.07, 47.36], [0.02, 3.07, 47.36], [1.2, 3.5, 45.42], [1.2, 7.5, 45.42], [0.03, 5.5, 45.42], [2.37, 1.5, 45.42], [3.55, 1.94, 43.48], [3.55, 5.93, 43.48], [2.38, 3.94, 43.48], [0.02, 7.93, 43.48], [1.2, 0.37, 41.54], [1.2, 4.37, 41.54], [0.03, 2.37, 41.54], [2.37, 6.37, 41.54], [3.55, 6.8, 39.6], [3.55, 2.8, 39.6], [2.38, 0.8, 39.6], [0.02, 4.8, 39.6], [1.2, 5.23, 37.66], [1.2, 1.23, 37.66], [0.03, 7.23, 37.66], [2.37, 3.23, 37.66], [3.54, 3.61, 35.7], [3.56, 7.61, 35.7], [2.38, 5.62, 35.71], [0.02, 1.62, 35.7], [1.23, 2.02, 33.76], [1.17, 6.03, 33.79], [4.71, 4.01, 33.74], [2.39, 8.01, 33.74], [3.58, 0.53, 31.68], [3.35, 4.6, 31.87], [2.31, 2.5, 31.78], [4.77, 6.51, 31.82]], "largest_force_eV_per_A": 0.075}, "notes_on_the_results": {"warnings": ["CdAs₂'s bare levels, and so the dipole, are those of its partly filled plane, and may be far from a real surface's. So may the line-up, where the crystals hardly bond.", "The joined cell has rearranged, moving an atom of Cd in CdAs₂ by 2.2 Å, and another search could end elsewhere.", "The crystals have begun to react or mix, and the values include that. These atoms have lost at least half of their shortest bonds to their own crystal, and are bonded to the other: 1 Cd of CdAs₂ (from As to S)."]}, "run_times": ["structure search with the learned potential PET-MAD and D3 (84 atoms): 165 s on 16 vCPUs (Intel Xeon).", "r²SCAN+rVV10 potentials and edges of a bulk crystal in our DFT code, 2 runs (4 to 6 atoms): 7 to 8 s each on 16 vCPUs (AMD EPYC, Intel Xeon).", "HSE06 band edges of a bulk crystal in our DFT code, 2 runs (4 to 6 atoms): 8 to 24 s each on 16 vCPUs (AMD EPYC, Intel Xeon).", "r²SCAN+rVV10 relaxation of a slab in our DFT code, 3 runs (36 to 84 atoms): 54 to 216 s each on 16 vCPUs (AMD EPYC, Intel Xeon).", "r²SCAN+rVV10 single point of a slab in our DFT code, 3 runs (36 to 84 atoms): 38 to 207 s each on 16 vCPUs (AMD EPYC, Intel Xeon)."]}